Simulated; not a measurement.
{"material": "GeO₂ on Ge(001)", "what": "A dielectric film's permittivity, and the inverse capacitance of its ideal interface, calculated in r²SCAN+rVV10", "check_against_measurements": "Neither the interface capacitance nor the permittivity was checked against measurements on such a channel. On six capacitors the same method's interface capacitance failed its check, doing worse than guessing. So it is only this model interface's, and shouldn't be taken for a real device's.", "starting_cell": "The slab has 30 Å of Ge(001), at r²SCAN's lattice constant (a = 5.676 Å), under 17 Å of GeO₂. The oxide is one small network of GeO₄ tetrahedra, of about 3.6 g/cm³ on average, which stands in for the glass but repeats with the cell. The middle of its widest cage is about 2.9 Å from the nearest atom. No bond dangles, and hydrogen closes both outer faces. The cell has four Ge atoms that bond both to O and to the semiconductor. They lie in one plane, and each has two O neighbours. Two O atoms each bridge two of them. It is from 96 networks that were annealed by switching bonds under a model of springs. Of the denser ones, the learned potential PET-MAD picked and annealed four of low energy, and r²SCAN's energies chose among those. A real interface has many local structures, and this is only one. It was relaxed in r²SCAN with its top free. Two dozen coolings of 3 ps with PET-MAD, which began at 700 to 1900 K, all returned to it. Those r²SCAN runs were in the DFT code. The runs that made it aren't among those below.", "relaxation": "r²SCAN+rVV10 in the DFT code relaxed that cell again, to 0.01 eV/Å, on r²SCAN's lattice, at which it leaves the channel in slight tension (about 0.6% in Ge), with no spin and with only its lowest 3 Å held. No atom moved more than 0.53 Å. It wasn't searched for unstable modes.", "warnings": ["The channel is only about 2 to 3 nm thick, so it is a quantum well and not a wafer's inversion layer. The inverse capacitance includes the carriers' depth in it, and so depends on its thickness, on their sign and density, and on whether the interface holds them. In many such cells they spread through the whole well.", "The k-mesh is too coarse to resolve the subbands away from Γ, or any other valleys, and there is no spin–orbit coupling. Neither effect was tested.", "So small a cell of a glass gives only rough values."], "definitions": "The permittivity is along the film's normal. For a film of thickness t, 1/C per area is t/(ε ε₀) plus this one interface's inverse capacitance, and a capacitor's other interface adds its own. t counts from an arbitrary plane between the two sides, at the height 37.32 Å in the structure below, and each Å by which that plane is moved into the film adds 11.29/ε m²/F. A negative value only means that the film acts thinner than t. The added oxide thickness is the same quantity in Å of SiO₂. The channel's quantum capacitance is left out, and is a further term in series, which can be far larger.", "with_relaxed_ions": {"method": "r²SCAN+rVV10, on 3×3 k-points with 0.026 eV of Fermi–Dirac smearing. A charged sheet over the film draws in 3×10¹² holes per cm², and the values come from a straight line through the potential's change in the film. The ions relax in its field, at 0 K, with the film free along its normal and in shear but clamped in its plane. Constant forces cancel those that the first relaxation left.", "program": "The DFT code (PAW, 500 eV)", "known_error": "The inverse capacitance depends on the model by several m²/F. Two of CaF₂ on Si(111), with 20 and 30 Å of Si, differ by 3.2. Four of SiO₂ on Si(001), with different bonding, were nearly 5 apart in a trial, which missed our bar of 2.9. The permittivity's error is unknown here. In thicker, unstrained crystalline films on metals it was a median of 4% from measurements, but four of five above 30 were 18 to 110% too high.", "warnings": ["Some of these results are doubtful; see the notes after them."], "errors_from_the_lines_bend_and_any_leak_alone": {"permittivity": 0.06, "inverse_capacitance_m2_per_F": 0.3}, "static_permittivity": 4.81, "inverse_interface_capacitance_m2_per_F": 0.7, "added_oxide_thickness_A": 0.2, "notes_on_the_results": {"warnings": ["The gate stack's results may be inaccurate because the permittivity varies by 1.2% near the middle of the film. Use a thicker film of one material."]}}, "with_frozen_ions": {"method": "r²SCAN+rVV10, on 3×3 k-points with 0.026 eV of Fermi–Dirac smearing. A charged sheet over the film draws in 3×10¹² holes per cm², and the values come from a straight line through the potential's change in the film. The ions are frozen.", "program": "The DFT code (PAW, 500 eV)", "known_error": "The inverse capacitance depends on the model by several m²/F. Two of CaF₂ on Si(111), with 20 and 30 Å of Si, differ by 3.2. Four of SiO₂ on Si(001), with different bonding, were nearly 5 apart in a trial, which missed our bar of 2.9. The permittivity's error is unknown here. In thicker, unstrained crystalline films on metals it was 5% too high on average.", "errors_from_the_lines_bend_and_any_leak_alone": {"permittivity": 0.02, "inverse_capacitance_m2_per_F": 0.3}, "electronic_permittivity": 2.52, "inverse_interface_capacitance_m2_per_F": 0.3, "added_oxide_thickness_A": 0.1}, "structure": {"about": "As relaxed above.", "cell_in_the_plane_A": [[8.027, 0.0], [0.0, 8.027]], "symbols": "Ge Ge Ge Ge Ge Ge Ge Ge Ge Ge Ge Ge Ge Ge Ge Ge Ge Ge Ge Ge Ge Ge Ge Ge Ge Ge Ge Ge Ge Ge Ge Ge Ge Ge Ge Ge Ge Ge Ge Ge Ge Ge Ge Ge Ge Ge Ge Ge Ge Ge Ge Ge Ge Ge Ge Ge Ge Ge Ge Ge Ge Ge Ge Ge Ge Ge Ge Ge Ge Ge Ge Ge Ge Ge Ge Ge Ge Ge Ge Ge Ge Ge Ge Ge Ge Ge Ge Ge H H H H H H H H Ge Ge Ge Ge Ge Ge Ge Ge Ge Ge Ge Ge Ge Ge Ge Ge Ge Ge Ge Ge Ge H H H H O O O O O O O O O O O O O O O O O O O O O O O O O O O O O O O O O O O O O O O O O O O O", "positions_A": "3.86 1.65 36.94; 4.12 6.39 36.88; 8.02 2.28 36.92; 0.02 5.60 37.07; 5.95 2.06 35.68; 6.12 6.05 35.59; 1.94 1.93 35.50; 2.02 5.99 35.69; 5.98 4.03 34.21; 6.07 0.06 34.22; 1.94 7.93 34.17; 2.04 4.01 34.21; 4.01 4.02 32.77; 4.02 8.00 32.85; 8.00 0.00 32.73; 0.00 4.01 32.83; 4.01 1.98 31.41; 4.01 6.02 31.38; 0.01 2.03 31.38; 7.99 5.99 31.38; 6.02 2.00 29.99; 6.00 6.00 29.96; 2.02 2.00 29.98; 1.99 6.02 29.99; 6.00 3.99 28.57; 6.02 8.02 28.58; 2.00 -0.01 28.58; 2.01 4.01 28.58; 4.00 4.00 27.16; 4.01 -0.01 27.17; 0.00 -0.01 27.17; 0.00 4.00 27.18; 4.00 1.99 25.76; 4.01 6.02 25.76; 0.00 2.00 25.76; 0.00 6.01 25.77; 6.01 2.00 24.35; 6.02 6.01 24.35; 2.00 2.00 24.35; 2.00 6.01 24.35; 6.02 4.01 22.95; 6.02 8.02 22.95; 2.00 8.02 22.94; 2.00 4.01 22.95; 4.01 4.01 21.54; 4.01 8.02 21.54; -0.01 8.02 21.54; 0.00 4.01 21.54; 4.01 2.00 20.13; 4.01 6.01 20.13; 0.00 2.00 20.13; 8.02 6.01 20.13; 6.02 2.00 18.72; 6.02 6.01 18.72; 2.00 2.00 18.72; 2.00 6.01 18.72; 6.02 4.01 17.32; 6.02 8.02 17.32; 2.00 8.02 17.32; 2.00 4.01 17.32; 4.01 4.01 15.91; 4.01 8.02 15.91; 0.00 8.02 15.91; 0.00 4.01 15.91; 4.01 2.00 14.50; 4.01 6.02 14.50; 0.00 2.00 14.50; 0.00 6.02 14.50; 6.02 2.00 13.09; 6.02 6.02 13.09; 2.01 2.00 13.09; 2.01 6.02 13.09; 6.02 4.01 11.69; 6.02 8.03 11.69; 2.01 8.03 11.69; 2.01 4.01 11.69; 4.01 4.01 10.28; 4.01 8.03 10.28; 0.00 8.03 10.28; 0.00 4.01 10.28; 4.01 2.01 8.88; 4.01 6.02 8.88; 0.00 2.01 8.88; 0.00 6.02 8.88; 6.02 2.01 7.46; 6.02 6.02 7.46; 2.01 2.01 7.46; 2.01 6.02 7.46; 6.02 0.82 6.50; 6.02 3.20 6.50; 6.02 7.21 6.50; 6.02 4.83 6.50; 2.01 3.20 6.50; 2.01 0.82 6.50; 2.01 4.83 6.50; 2.01 7.21 6.50; 7.58 3.21 45.11; 7.68 6.78 48.89; 2.88 5.94 44.25; 0.47 3.93 47.94; 5.38 6.83 42.36; 3.34 4.86 49.43; 0.07 1.53 40.05; 3.07 3.03 53.46; 3.08 2.67 40.02; 0.76 6.53 40.10; 4.54 3.13 44.45; 0.37 4.76 53.51; 4.24 2.18 50.71; 4.72 7.72 48.80; 3.55 0.52 46.13; 5.43 1.83 41.73; 6.07 2.42 53.21; 3.91 5.72 39.89; 0.49 1.06 46.99; 0.06 5.23 42.90; 1.63 6.63 51.37; 2.16 7.75 52.24; 7.82 5.45 54.73; 6.19 1.23 54.14; 2.69 1.91 54.41; 0.21 -0.02 40.85; 2.08 4.44 53.79; 0.09 3.91 37.61; 5.89 0.44 42.67; 3.97 6.18 48.49; 3.79 0.71 49.88; 2.10 4.09 48.51; 4.76 3.51 53.69; 7.96 1.52 45.39; 1.05 7.22 49.83; 1.21 6.16 43.82; 2.90 2.46 51.80; 0.05 3.57 43.48; 3.24 4.28 44.66; 0.40 5.22 41.20; 4.91 0.46 47.24; 5.89 3.50 45.49; 7.63 3.22 53.20; 7.94 7.48 47.30; 6.26 7.48 49.59; 5.14 3.16 42.82; 3.21 6.92 45.64; 0.27 5.78 52.09; 3.58 4.20 40.69; 7.45 5.05 48.76; 5.29 6.51 40.64; 7.96 2.27 48.16; 3.88 1.54 44.75; 7.88 6.40 38.62; 4.05 0.01 37.58; 3.75 6.50 42.85; 2.89 5.45 51.01; 2.23 1.15 47.07; 4.51 3.58 49.68; 4.43 5.36 38.27; 6.50 5.85 43.26; 0.47 4.23 46.21; 6.66 2.35 40.60; 3.36 2.66 38.30; 1.41 2.56 40.45; 8.06 1.21 38.33; 2.46 6.69 39.76; 3.99 1.42 40.84; 5.73 1.88 51.58"}, "run_times": ["r²SCAN+rVV10 relaxation of the stack in the DFT code (165 atoms): 422 s on 32 vCPUs (AMD EPYC).", "r²SCAN+rVV10 gating of the stack with frozen ions in the DFT code (165 atoms): 674 s on 32 vCPUs (AMD EPYC).", "r²SCAN+rVV10 gating of the stack with relaxed ions in the DFT code (165 atoms): 3,963 s on 60 vCPUs (Intel Xeon)."]}